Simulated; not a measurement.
{"series": "Guests on sites of Ge at the coherent twin boundary on (1 1 1) in diamond-cubic Ge", "what_changes": "the guest", "about": "These values are gathered from the members' own records, and the series may have further members that aren't given here. A pair of members is compared in the methods that have both. The methods disagree on it if two put it in opposite orders, each by more than any stated margin, and it's otherwise too close to tell if one is within that margin. Signs are counted likewise. A percentage is null where the mean size is within the margin. Agreement between methods doesn't show that they're right.", "quantities": [{"quantity": "the segregation energy on the site nearest the fault's middle, in eV", "methods_and_checks": ["Each energy is against a site far from the fault, and is negative where the fault binds the guest. r²SCAN relaxed a member in the DFT code, with plane waves and PAW, and any other functional is a single point on that structure, scaled to its own volume but for HSE06 and TASK. No segregation energy has been checked against a measurement."], "members": [{"member": "O on a site of Ge, neutral", "r2SCAN": -0.044, "HSE06": -0.029, "PBEsol": -0.063}, {"member": "Te on a site of Ge, neutral", "note": "The two farthest sites differ by 0.039 eV, or 14% of the largest energy near the fault, so the reference is that uncertain. At some sites the cell has almost no gap, so a level is partly filled, and the guest needn't have the cell's charge. The lowest form found isn't the same at every site, so a lower one may have been missed at some.", "r2SCAN": -0.122, "HSE06": -0.113, "PBEsol": -0.114}], "agreement": {"margin": 0.01, "all methods": {"on_each_member's_sign": {"agree": 2, "disagree": 0}, "on_each_pair's_order": {"agree": 1, "disagree": 0}}, "HSE06 against r2SCAN": {"on_each_member's_sign": {"agree": 2, "disagree": 0}, "on_each_pair's_order": {"agree": 1, "disagree": 0}, "mean_difference": 0.012, "mean_absolute_difference_as_percent_of_the_mean_size": 14.5, "mean_absolute_difference_in_changes_between_members_as_percent_of_their_mean_size": 7.7}, "PBEsol against r2SCAN": {"on_each_member's_sign": {"agree": 2, "disagree": 0}, "on_each_pair's_order": {"agree": 1, "disagree": 0}, "mean_difference": -0.0055, "mean_absolute_difference_as_percent_of_the_mean_size": 16.3, "mean_absolute_difference_in_changes_between_members_as_percent_of_their_mean_size": 34.6}}}, {"quantity": "the segregation energy on the next site, 2.1 Å from the fault's middle, in eV", "methods_and_checks": ["Each energy is against a site far from the fault, and is negative where the fault binds the guest. r²SCAN relaxed a member in the DFT code, with plane waves and PAW, and any other functional is a single point on that structure, scaled to its own volume but for HSE06 and TASK. No segregation energy has been checked against a measurement."], "members": [{"member": "O on a site of Ge, neutral", "r2SCAN": -0.084, "HSE06": -0.077, "PBEsol": -0.086}, {"member": "Te on a site of Ge, neutral", "note": "The two farthest sites differ by 0.039 eV, or 14% of the largest energy near the fault, so the reference is that uncertain. At some sites the cell has almost no gap, so a level is partly filled, and the guest needn't have the cell's charge. The lowest form found isn't the same at every site, so a lower one may have been missed at some.", "r2SCAN": -0.285, "HSE06": -0.417, "PBEsol": -0.213}], "agreement": {"margin": 0.01, "all methods": {"on_each_member's_sign": {"agree": 2, "disagree": 0}, "on_each_pair's_order": {"agree": 1, "disagree": 0}}, "HSE06 against r2SCAN": {"on_each_member's_sign": {"agree": 2, "disagree": 0}, "on_each_pair's_order": {"agree": 1, "disagree": 0}, "mean_difference": -0.0625, "mean_absolute_difference_as_percent_of_the_mean_size": 37.7, "mean_absolute_difference_in_changes_between_members_as_percent_of_their_mean_size": 69.2}, "PBEsol against r2SCAN": {"on_each_member's_sign": {"agree": 2, "disagree": 0}, "on_each_pair's_order": {"agree": 1, "disagree": 0}, "mean_difference": 0.035, "mean_absolute_difference_as_percent_of_the_mean_size": 20.1, "mean_absolute_difference_in_changes_between_members_as_percent_of_their_mean_size": 36.8}}}]}